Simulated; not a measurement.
{"series": "Local modes of Ag_Zn–Li_i in wurtzite ZnO, by charge", "what_changes": "the charge", "about": "These values are gathered from the members' own records, and the series may have further members that aren't given here. A pair of members is compared in the methods that have both. The methods disagree on it if two put it in opposite orders, each by more than any stated margin, and it's otherwise too close to tell if one is within that margin. Signs are counted likewise. A percentage is null where the mean size is within the margin. Agreement between methods doesn't show that they're right.", "quantities": [{"quantity": "the harmonic wavenumber of the highest local vibrational mode of the defect's light atoms and their neighbours, in cm⁻¹", "methods_and_checks": ["Plane-wave PAW DFT in VASP, by finite displacements, in cells of 64 to 224 sites. Each method relaxes the defect itself, on one fixed lattice. A mode counts as local only outside the host's phonon bands, so a defect with none may still vibrate faster than one whose mode lies in a gap between them. Another method's value is for the mode that is highest in r²SCAN, though it may not be that method's own highest. It's r²SCAN's value times their ratio, which may be from a smaller cell or fewer k-points. A small v is a vacancy. For modes of heavier atoms, r²SCAN passed a check against 45 measured lines in semiconductors, with none in an oxide. It found no mode for one. Its harmonic values of the rest were 2.0% off on average and 9% at worst, and its changes between defects in one host were 8% off, with the right sign in 269 of the 270 that were over 3%. HSE06 was about 2% off, and PBEsol and RPBE 3 to 4% too low."], "members": [{"member": "0", "note": "In r²SCAN it lies 27% above the host's phonon bands. The light atom with the largest share is Li (72%), which is nearest to O at 1.82 Å and O at 1.83 Å.", "r²SCAN": 742.0, "HSE06": 724.0, "PBEsol": 725.0, "RPBE": 732.0}, {"member": "+1", "note": "In r²SCAN it lies 20% above the host's phonon bands. The light atom with the largest share is Li (71%), which is nearest to O at 1.84 Å and O at 1.84 Å.", "r²SCAN": 701.0, "HSE06": 691.0, "PBEsol": 681.0, "RPBE": 684.0}], "agreement": {"margin": 10.0, "all methods": {"on_each_member's_sign": {"agree": 2, "disagree": 0}, "on_each_pair's_order": {"agree": 1, "disagree": 0}}, "HSE06 against r²SCAN": {"on_each_member's_sign": {"agree": 2, "disagree": 0}, "on_each_pair's_order": {"agree": 1, "disagree": 0}, "mean_difference": -14.0, "mean_absolute_difference_as_percent_of_the_mean_size": 1.9, "mean_absolute_difference_in_changes_between_members_as_percent_of_their_mean_size": 19.5}, "PBEsol against r²SCAN": {"on_each_member's_sign": {"agree": 2, "disagree": 0}, "on_each_pair's_order": {"agree": 1, "disagree": 0}, "mean_difference": -18.5, "mean_absolute_difference_as_percent_of_the_mean_size": 2.6, "mean_absolute_difference_in_changes_between_members_as_percent_of_their_mean_size": 7.3}, "RPBE against r²SCAN": {"on_each_member's_sign": {"agree": 2, "disagree": 0}, "on_each_pair's_order": {"agree": 1, "disagree": 0}, "mean_difference": -13.5, "mean_absolute_difference_as_percent_of_the_mean_size": 1.9, "mean_absolute_difference_in_changes_between_members_as_percent_of_their_mean_size": 17.1}}}]}